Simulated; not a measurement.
{"property": "migration barrier, by several methods", "host": "SnO2", "host_structure": "rutile", "defect": "vacancy of Sn", "charge": -4, "unpaired_electrons": 0, "definition": "One hop of an atom of Sn into the fully charged vacancy, over the shortest distance between two sites of that element (in r²SCAN's perfect crystal, 3.20 Å), counted from the lower of its two ends. It had one elastic band, and no other path or form was sought, so it needn't be the barrier to long-range diffusion. That charge needn't be the stable one. This hop runs at 0° to the c axis, which lies along z.", "in_every_method": "The structures are r²SCAN's, in fixed supercells on the host's r²SCAN lattice, and the other methods' values are at those. A method shares the doubts of those that it builds on. There is no zero-point, thermal or spin–orbit term, and the two functionals have no added dispersion term. The supercells have no spin polarisation. A charged cell has a uniform background, and no correction, which would nearly cancel in a barrier.", "check_against_measurements": "The measured barriers were in cubic halides, LiH, MgO and SrTiO₃, and all but one were under 1 eV, so they say little of other oxides, nitrides or higher charges, whose errors may be several times as large.", "methods": [{"method": "r²SCAN", "program": "dft", "how": "Plane-wave PAW DFT at 520 eV, in 270 sites. The structures were relaxed with one mean-value k-point, and the value is from single points with 2×2×2 k-points.", "known_error": "It missed 18 measured barriers of vacancies in simple salts and oxides by 0.10 eV on average (at worst 0.34 too low).", "doubts": ["Some of these results are doubtful; see the notes after them."], "barrier_eV": 2.44, "energies_of_the_band's_images_as_relaxed_eV": [0.0, 0.9, 2.43, 2.44, 1.74, 0.38, 0.0], "notes_on_the_results": {"doubts": ["In 72 sites r²SCAN's value is 2.70 eV, so it may not be converged with the cell's size."]}}, {"method": "HSE06", "program": "dft", "how": "r²SCAN's value, plus the change from r²SCAN to HSE06 in self-consistent single points, in 72 sites at 520 eV with 2×2×2 k-points.", "known_error": "It missed 18 measured barriers of vacancies in simple salts and oxides by 0.12 eV on average (at worst 0.38 too low).", "doubts": ["Some of these results are doubtful; see the notes after them."], "barrier_eV": 2.44, "notes_on_the_results": {"doubts": ["r²SCAN's value in the smaller cell, where this and the later corrections are taken, differs from the larger cell's by 0.26 eV."]}}, {"method": "RPA+ on r²SCAN's orbitals", "program": "dft", "how": "r²SCAN's value, plus the change from r²SCAN to exact exchange with random-phase correlation and a local short-range correction, evaluated once on r²SCAN's orbitals. That is for the whole cell of 72 sites at 500 eV, without the cores' correlation, at the one k-point (½, ½, 0).", "known_error": "It missed 18 measured barriers of vacancies in simple salts and oxides by 0.09 eV on average (at worst 0.33 too low). Another k-point moved its change by up to 0.24 eV in a test with a small gap, and by 0.03 or less in four others.", "barrier_eV": 2.44, "each_run_with_its_scf": ["15.6 minutes on 32 vCPUs, with 19 GiB", "13.8 minutes on 32 vCPUs, with 19 GiB"]}, {"method": "RPA+ on HSE06's orbitals", "program": "dft", "how": "HSE06's value, plus the change from HSE06 to exact exchange with random-phase correlation and a local short-range correction, evaluated once on HSE06's orbitals. That is for the whole cell of 72 sites at 500 eV, without the cores' correlation, at the one k-point (½, ½, 0).", "known_error": "It missed 18 measured barriers of vacancies in simple salts and oxides by 0.09 eV on average (at worst 0.34 too low). Other k-points moved its change by up to 0.05 eV in five hops in Si and Ge.", "barrier_eV": 2.46, "each_run_with_its_scf": ["17.1 minutes on 32 vCPUs, with 27 GiB", "16.8 minutes on 32 vCPUs, with 27 GiB"]}, {"method": "CCSD(T) embedded in RPA+", "program": "dft", "how": "The value in RPA+ on HSE06's orbitals, plus the change when coupled cluster with singles, doubles and perturbative triples replaces it for 58 electrons on and around 1 Sn and 6 O, in the same cell and at the same k-point. It keeps about 8 to 11 virtual natural orbitals for each occupied one, with an MP2 correction for more. The rest of the crystal stays in RPA+.", "known_error": "It missed 18 measured barriers of vacancies in simple salts and oxides by 0.09 eV on average (at worst 0.34 too low). A larger region or more virtual orbitals moved it by up to 0.03 eV in five simple closed-shell hops.", "barrier_eV": 2.48, "each_run_with_its_scf_and_rpa": ["45.8 minutes on 32 vCPUs, with 40 GiB", "42.7 minutes on 32 vCPUs, with 39 GiB"]}], "warnings_in_those_runs": {"correlation_precision": "With these settings, the correlated method runs partly below double precision."}, "structures": {"about": "r²SCAN's places in the smaller cell, in Å, of the atoms near the change, at the minimum and then at the saddle, where like atoms are paired by nearness. A star marks CCSD(T)'s region.", "unit_cell_ang": [[0.0, 0.0, 3.2], [4.76, 0.0, 0.0], [0.0, 4.76, 0.0]], "supercell_ang": [[9.52, 0.0, 0.0], [0.0, 9.52, 0.0], [4.76, 4.76, 9.601]], "atoms": ["Sn* 0.00 0.00 0.00 → -0.37 -0.37 1.09", "O* 1.00 -1.00 1.35 → 1.36 -0.86 1.57", "O* -1.00 1.00 1.35 → -0.86 1.36 1.57", "O* -1.47 -1.47 -0.15 → -1.53 -1.53 -0.03", "O* 1.47 1.47 -0.15 → 1.45 1.45 -0.12", "O* 0.92 -0.92 -1.71 → 0.93 -0.98 -1.72", "O* -0.92 0.92 -1.71 → -0.98 0.93 -1.73", "O -1.50 -1.50 3.07 → -1.46 -1.46 2.77", "Sn -2.34 -2.34 1.51 → -2.56 -2.56 1.47"]}, "run_times": ["r²SCAN relaxation of the crystal, in the DFT code (6 atoms): 13 s on 16 vCPUs (AMD EPYC).", "r²SCAN relaxation, in the DFT code, 4 runs (71 to 269 atoms): 14 to 144 s each on 16 vCPUs (AMD EPYC).", "r²SCAN elastic band, in the DFT code, 2 runs (71 to 269 atoms): 46 to 395 s each on 32 vCPUs (AMD EPYC).", "r²SCAN single point, in the DFT code, 4 runs (71 to 269 atoms): 16 to 250 s each on 16 vCPUs (AMD EPYC).", "HSE06 single point, in the DFT code, 2 runs (71 atoms): 67 to 76 s each on 16 vCPUs (AMD EPYC).", "RPA+ single point on r²SCAN's orbitals, in the DFT code, 2 runs (71 atoms): 826 to 938 s each on 32 vCPUs (AMD EPYC).", "RPA+ single point on HSE06's orbitals, in the DFT code, 2 runs (71 atoms): 1,007 to 1,030 s each on 32 vCPUs (AMD EPYC).", "CCSD(T) within RPA+ single point on HSE06's orbitals, in the DFT code, 2 runs (71 atoms): 2,563 to 2,751 s each on 32 vCPUs (AMD EPYC)."]}